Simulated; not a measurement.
{"material": "Pnma SrSnO₃(010) on Fm-3m PbS(100)", "family": "junctions of semiconductors and insulators", "design": {"substrate": "PbS", "film": "SrSnO3", "fit": 1}, "method": "One abrupt interface between two stoichiometric slabs in vacuum, at 0 K, with the film strained to the substrate. Indices are on the axes of each space group's standard setting. Each crystal was relaxed beforehand in r²SCAN+rVV10 in VASP. The learned potential PET-MAD ranked its faces and endings, and with D3 chose the arrangement, and but for magnetic metals and some other magnets set the film's thinning and inner displacements and each slab's far face, which DFT holds as they are. r²SCAN+rVV10 in our DFT code (PAW, 480 eV, dipole correction) relaxed up to 6 Å on each side of the interface, and the same atoms of each slab alone, for up to three pairs of endings. The values are those of the pair with the highest work of separation less the cost of its two cuts, which is the potential's less what the bare slabs gain in DFT. Band edges are those of the unstrained bulk crystals in HSE06, plus any spin–orbit shift, lined up by the atoms' potentials in each slab's middle, and followed to the interface along any field there. The spin–orbit shifts of PbS are HSE06's own, on that build. They're how far the whole zone's edges move, against the mean potential, when the coupling is turned on. The spin–orbit shifts of SrSnO₃ are from r²SCAN in VASP.", "check_against_measurements": {"summary": "The valence offsets were compared with published measurements on 103 pairs, whatever face was measured, and the conduction offsets on 40, many of them derived from measured gaps. They were 0.91 and 0.93 eV off (root mean square). Half of the valence offsets were within 0.38 eV, but 19 missed by over 1 eV, and the worst by 3.9 eV. Sorted afterwards, those with a face that is said to be made neutral by a partly filled plane, or with a warning of a field, did no better than predicting no change, and those with a gap of over 6 eV were about 1.2 eV off. The work and the dipole are unchecked. About a fifth of the library was added after this comparison: most of its magnets, ordered alloys and semimetals, every crystal of over 24 atoms, and those with Pr, Nd or a noble gas.", "properties": {"valence offset": {"bar": "missed, with a mean error in a change of 0.92 eV, against a bar of 0.35 and 1.76 for predicting no change", "least_change_taken_as_resolved": "0.95 eV"}, "conduction offset": {"bar": "missed, with a mean error in a change of 0.70 eV, against a bar of 0.35 and 1.42 for predicting no change", "least_change_taken_as_resolved": "0.95 eV"}}}, "known_limit": "Our DFT code often warns that a k-mesh, which is shifted off Γ, lacks the crystal's symmetry. For 107 bulk crystals with that warning, the HSE06 gaps were within 0.1 eV of VASP's. Its effect on the slabs is untested.", "warnings": ["Nothing tests how far the two crystals would react in time, or whether this interface could be grown. Other faces, endings or oxygen contents can give very different values."], "caution": "Some of these results are doubtful; see the notes after them.", "substrate": {"formula": "PbS", "space_group": "Fm-3m", "lattice_lengths_A": [5.944, 5.944, 5.944], "face": "(100)", "cells_in_the_ending": 1, "outer_planes_before_relaxing": "PbS, PbS at 3.0 Å", "on_the_relaxed_bare_face": "each element's outermost atom lies at a depth of 0.0 Å for Pb and 0.0 Å for S", "hse06_gap_eV": 0.3, "r2scan_rvv10_gap_without_spin_orbit_coupling_eV": 0.59, "spin_orbit_coupling_included": true, "bare_ionisation_energy_eV": 4.41, "bare_electron_affinity_eV": 4.1}, "film": {"formula": "SrSnO3", "space_group": "Pnma", "lattice_lengths_A": [5.719, 8.081, 5.718], "face": "(010)", "cells_in_the_ending": 1, "outer_planes_before_relaxing": "Sn₂O₂, O₂ at 0.6 Å, Sr₂O₂ at 2.3 Å", "on_the_relaxed_bare_face": "each element's outermost atom lies at a depth of 0.0 Å for O, 0.1 Å for Sn and 2.0 Å for Sr", "note": "The lattice lengths are the unstrained crystal's, and the bare levels the strained film's.", "hse06_gap_eV": 3.57, "r2scan_rvv10_gap_without_spin_orbit_coupling_eV": 2.65, "spin_orbit_coupling_included": true, "bare_ionisation_energy_eV": 7.13, "bare_electron_affinity_eV": 3.56}, "fit": "1 cell of SrSnO₃(010) on 2 of PbS(100), with [100] along [001], in 35.3 Å² and 82 atoms; the film is strained by +4.0% and +3.9% in the plane and −2.3% along its normal", "values": {"valence_offset_eV": -2.8, "conduction_offset_eV": 0.47, "work_of_separation_J_per_m2": 1.78, "shortest_distance_across_A": 2.49, "interface_dipole_eV": -0.08, "alignment": "straddling (type I), with the lower conduction edge in PbS and the higher valence edge in PbS"}, "standard_errors": {}, "definitions": {"valence_offset_eV": "The film's valence edge less the substrate's.", "conduction_offset_eV": "The film's conduction edge less the substrate's.", "work_of_separation_J_per_m2": "The energy to part the interface into two relaxed slabs, with the film still strained.", "shortest_distance_across_A": "The shortest distance between an atom of the substrate and one of the film.", "interface_dipole_eV": "How far joining raises the film's levels against the substrate's, from where a common vacuum level puts them."}, "search": ["the learned potential PET-MAD, with D3's dispersion, relaxed 32 placings of 2 pairs of endings, and has a work of separation of 1.75 J/m² for this one", "PbS ends, before relaxing and in one cell of its face, in PbS, PbS at 3.0 Å", "SrSnO₃ ends, before relaxing and in one cell of its face, in Sn₂O₂, O₂ at 0.6 Å, Sr₂O₂ at 2.3 Å"], "other_endings": ["in the same DFT with SrSnO₃ ending in Sr₂O₂, Sn₂O₂ at 1.9 Å, O₂ at 2.3 Å, which ranks 0.68 J/m² behind: valence offset −3.50 eV, conduction offset −0.22 eV, dipole −2.22 eV and work of separation 1.09 J/m², with a bare ionisation energy of 5.68 eV for SrSnO₃ and O–Pb nearest across (its joined cell's furthest atom, of Sr, moved 0.35 Å; less sure, for a field in a slab and states deep in a bare slab's gap)"], "bonding": "shortest distance across 2.49 Å (O–Pb, the film's atom first); contacts within 1.17 times their covalent radii and 0.7 Å of both atoms' shortest: Sn–S 5.7 per nm² at 2.51 Å", "structure": {"cell_A": [[4.203, 4.203, 0.0], [-4.203, 4.203, 0.0], [0.0, 0.0, 56.0]], "symbols": "Pb S Pb S Pb S Pb S Pb S Pb S Pb S Pb S Pb S Pb S Pb S Pb S Pb S Pb S Pb S Pb S Sr Sr O O O O Sn Sn O O Sr Sr O O O O Sn Sn O O Sr Sr O O O O Sn Sn O O Sr Sr O O O O Sn Sn O O Sr Sr O O O O Sn Sn O O", "substrate_atoms": 32, "positions_from_the_learned_potential_A": [[-2.1, 6.31, 7.55], [0.01, 0.01, 7.6], [-4.2, 4.2, 10.37], [-2.1, 6.3, 10.33], [2.1, 2.1, 13.48], [0.0, 0.0, 13.48], [0.0, 0.0, 16.45], [2.1, 2.1, 16.45], [2.1, 2.1, 19.42], [0.0, 0.0, 19.42], [0.0, 0.0, 22.4], [-2.1, 6.3, 22.4], [2.08, 2.1, 25.31], [-4.17, 4.19, 25.32], [0.1, 8.27, 28.67], [2.13, 2.23, 28.2], [-2.1, 2.1, 7.55], [0.01, 4.21, 7.6], [0.0, 4.2, 10.37], [-2.1, 2.1, 10.33], [-2.1, 2.1, 13.48], [0.0, 4.2, 13.48], [-0.0, 4.2, 16.45], [-2.1, 2.1, 16.45], [2.1, 6.3, 19.42], [-0.0, 4.2, 19.42], [-0.0, 4.2, 22.4], [-2.1, 2.1, 22.4], [2.1, 6.29, 25.32], [0.0, 4.23, 25.32], [-0.13, 4.3, 28.67], [-1.97, 2.13, 28.2], [-0.23, 4.16, 48.21], [-0.03, 8.17, 48.21], [-2.23, 2.52, 48.45], [-1.68, 6.17, 48.45], [1.85, 4.24, 46.76], [0.04, 1.84, 46.75], [-2.06, 2.11, 46.49], [2.12, 2.13, 46.5], [-1.79, 4.24, 46.17], [0.04, 6.6, 46.17], [0.16, 4.39, 44.47], [-4.02, 4.35, 44.47], [2.38, 5.93, 44.52], [1.75, 2.38, 44.52], [0.05, 6.57, 42.83], [-1.83, 4.24, 42.84], [-2.05, 6.34, 42.54], [-2.05, 2.14, 42.54], [0.05, 1.91, 42.26], [1.93, 4.24, 42.25], [-0.05, 4.11, 40.57], [4.12, 4.15, 40.57], [-2.28, 2.53, 40.57], [-1.68, 6.09, 40.57], [1.92, 4.24, 38.89], [0.05, 1.91, 38.88], [-2.05, 2.14, 38.6], [-2.05, 6.34, 38.6], [-1.82, 4.24, 38.31], [0.05, 6.57, 38.32], [0.15, 4.37, 36.62], [-4.03, 4.33, 36.62], [2.38, 5.95, 36.62], [1.77, 2.39, 36.62], [0.05, 6.56, 34.91], [-1.84, 4.25, 34.91], [2.15, 2.15, 34.66], [-2.05, 2.14, 34.66], [0.06, 1.94, 34.35], [1.95, 4.25, 34.34], [-0.07, 4.12, 32.72], [-0.07, 8.34, 32.72], [-2.26, 2.52, 32.67], [-1.68, 6.13, 32.67], [1.9, 4.25, 30.95], [0.06, 1.89, 30.94], [-2.05, 2.12, 30.72], [2.13, 2.15, 30.72], [-1.7, 4.26, 30.52], [0.06, 6.7, 30.52]], "relaxed_positions_A": [[-2.1, 6.31, 7.55], [0.01, 0.01, 7.6], [-4.2, 4.2, 10.37], [-2.1, 6.3, 10.33], [2.1, 2.1, 13.48], [0.0, 0.0, 13.48], [0.0, 0.0, 16.45], [2.1, 2.1, 16.45], [2.1, 2.1, 19.42], [0.0, 0.0, 19.42], [0.0, 0.0, 22.4], [-2.1, 6.3, 22.4], [2.07, 2.09, 25.29], [-4.16, 4.18, 25.38], [0.11, 8.26, 28.61], [2.12, 2.25, 28.21], [-2.1, 2.1, 7.55], [0.01, 4.21, 7.6], [0.0, 4.2, 10.37], [-2.1, 2.1, 10.33], [-2.1, 2.1, 13.48], [0.0, 4.2, 13.48], [0.0, 4.2, 16.45], [-2.1, 2.1, 16.45], [2.1, 6.3, 19.42], [0.0, 4.2, 19.42], [0.0, 4.2, 22.4], [-2.1, 2.1, 22.4], [2.09, 6.27, 25.29], [-0.01, 4.24, 25.38], [-0.14, 4.31, 28.6], [-1.95, 2.11, 28.21], [-0.23, 4.16, 48.2], [-0.03, 8.17, 48.2], [-2.23, 2.53, 48.44], [-1.68, 6.17, 48.44], [1.85, 4.24, 46.75], [0.04, 1.84, 46.74], [-2.06, 2.11, 46.48], [2.12, 2.13, 46.48], [-1.79, 4.24, 46.16], [0.04, 6.61, 46.16], [0.16, 4.39, 44.46], [-4.02, 4.35, 44.46], [2.38, 5.93, 44.5], [1.75, 2.38, 44.5], [0.05, 6.57, 42.81], [-1.83, 4.24, 42.83], [-2.05, 6.35, 42.53], [-2.05, 2.14, 42.53], [0.05, 1.91, 42.25], [1.93, 4.25, 42.24], [-0.05, 4.11, 40.56], [4.12, 4.15, 40.56], [-2.28, 2.53, 40.56], [-1.68, 6.09, 40.56], [1.92, 4.25, 38.88], [0.05, 1.91, 38.87], [-2.05, 2.14, 38.59], [-2.05, 6.35, 38.59], [-1.82, 4.24, 38.29], [0.05, 6.58, 38.3], [0.15, 4.38, 36.61], [-4.03, 4.34, 36.61], [2.38, 5.95, 36.61], [1.77, 2.39, 36.61], [0.05, 6.55, 34.93], [-1.85, 4.25, 34.94], [2.15, 2.15, 34.65], [-2.05, 2.14, 34.65], [0.06, 1.95, 34.36], [1.96, 4.25, 34.35], [-0.05, 4.13, 32.68], [-0.07, 8.35, 32.68], [-2.27, 2.53, 32.68], [-1.67, 6.12, 32.68], [1.95, 4.26, 30.99], [0.06, 1.94, 30.99], [-2.05, 2.13, 30.72], [2.13, 2.15, 30.72], [-1.72, 4.26, 30.52], [0.06, 6.68, 30.53]], "largest_force_eV_per_A": 0.011}, "notes_on_the_results": {"warnings": ["Spin–orbit coupling may close or invert PbS's gap, so its edges may be out by a few tenths of an eV.", "The slab of SrSnO₃ carries a field, by which its levels are put 0.17 eV lower at the interface than in its middle. The values are less sure for that.", "Alone, the slab of SrSnO₃ has states deep in its gap, as a face that isn't fully reconstructed does. Its bare levels, the dipole and the work may therefore be far from a real surface's, and so may the line-up where the crystals hardly bond.", "The comparison with measurements had no search of the whole zone, and took every spin–orbit shift from r²SCAN, so it doesn't test how the edges of PbS are found here."]}, "run_times": ["structure search with the learned potential PET-MAD and D3 (82 atoms): 208 s on 16 vCPUs (AMD EPYC).", "r²SCAN+rVV10 potentials and edges of a bulk crystal in our DFT code, 2 runs (2 to 20 atoms): 5 to 15 s each on 16 vCPUs (AMD EPYC).", "HSE06 band edges of a bulk crystal in our DFT code (2 atoms): 8 s on 16 vCPUs (AMD EPYC).", "HSE06 band edges of a bulk crystal in our DFT code (20 atoms): 12 s on 60 vCPUs (AMD EPYC).", "r²SCAN+rVV10 relaxation of a slab in our DFT code, 5 runs (32 to 82 atoms): 35 to 333 s each on 16 vCPUs (AMD EPYC).", "r²SCAN+rVV10 single point of a slab in our DFT code, 5 runs (32 to 82 atoms): 25 to 70 s each on 16 vCPUs (AMD EPYC, Intel Xeon).", "HSE06 band edges of PbS, at listed points and over the zone, in our DFT code (2 atoms): 9 s on 16 vCPUs (AMD EPYC).", "HSE06 band edges of PbS over the zone, without and with spin–orbit coupling, each started from r²SCAN, in our DFT code (2 atoms): 54 s on 16 vCPUs (Intel Xeon).", "HSE06 band edges of SrSnO₃, at listed points and over the zone, in our DFT code (20 atoms): 17 s on 16 vCPUs (AMD EPYC)."]}